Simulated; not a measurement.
{"series": "Adsorption of the hydrides of Ge, As, Se and Br on a free monolayer of MoS₂, with one top S in 16 missing", "what_changes": "the element", "about": "These values are gathered from the members' own records, and the series may have further members that aren't given here. A pair of members is compared in the methods that have both. The methods disagree on it if two put it in opposite orders, each by more than any stated margin, and it's otherwise too close to tell if one is within that margin. Signs are counted likewise. A percentage is null where the mean size is within the margin. Agreement between methods doesn't show that they're right.", "quantities": [{"quantity": "adsorption energy, in eV", "methods_and_checks": ["Plane-wave PAW DFT, with one adsorbate in a periodic slab's cell. A learned potential proposed the poses, r²SCAN+rVV10 relaxed the best, and the other functionals took its lowest structure, which they relaxed again on metals and left as it was elsewhere, so another form may be lower in them. Each value is for the lowest structure found in which the adsorbate stays whole, counted from the clean slab and the free adsorbate, and is negative for binding. A member that reacted in every start, or in effect in its lowest structure, is missing. Reactions weren't searched for and no barrier was calculated, so a member with no remark on a lower product may be only metastable too. Members can also differ in their cell, as each one's coverage shows, and unlike surfaces in their slab's thickness and in how fully they're ended."], "members": [{"member": "GeH4", "note": "0.7 per nm²; no bond to the surface; its class is unchecked against measurements", "r²SCAN+rVV10": -0.22, "rev-vdW-DF2": -0.22, "RPBE-D3": -0.27, "HSE06-D3": -0.37, "ωB97M-V": -0.28}, {"member": "AsH3", "note": "0.7 per nm²; no bond to the surface; its class is unchecked against measurements", "r²SCAN+rVV10": -0.24, "rev-vdW-DF2": -0.24, "RPBE-D3": -0.32, "HSE06-D3": -0.43, "ωB97M-V": -0.32}, {"member": "HBr", "note": "0.7 per nm²; no bond to the surface; its class is unchecked against measurements", "r²SCAN+rVV10": -0.27, "rev-vdW-DF2": -0.26, "RPBE-D3": -0.35, "HSE06-D3": -0.4, "ωB97M-V": -0.33}], "agreement": {"margin": 0.05, "all methods": {"on_each_member's_sign": {"agree": 3, "disagree": 0}, "on_each_pair's_order": {"agree": 0, "disagree": 0, "too_close_to_tell": 3}}, "rev-vdW-DF2 against r²SCAN+rVV10": {"on_each_member's_sign": {"agree": 3, "disagree": 0}, "on_each_pair's_order": {"agree": 0, "disagree": 0, "too_close_to_tell": 3}, "mean_difference": 0.00333, "mean_absolute_difference_as_percent_of_the_mean_size": 1.4, "mean_absolute_difference_in_changes_between_members_as_percent_of_their_mean_size": null}, "RPBE-D3 against r²SCAN+rVV10": {"on_each_member's_sign": {"agree": 3, "disagree": 0}, "on_each_pair's_order": {"agree": 0, "disagree": 0, "too_close_to_tell": 3}, "mean_difference": -0.07, "mean_absolute_difference_as_percent_of_the_mean_size": 28.8, "mean_absolute_difference_in_changes_between_members_as_percent_of_their_mean_size": null}, "HSE06-D3 against r²SCAN+rVV10": {"on_each_member's_sign": {"agree": 3, "disagree": 0}, "on_each_pair's_order": {"agree": 0, "disagree": 0, "too_close_to_tell": 3}, "mean_difference": -0.157, "mean_absolute_difference_as_percent_of_the_mean_size": 64.4, "mean_absolute_difference_in_changes_between_members_as_percent_of_their_mean_size": null}, "ωB97M-V against r²SCAN+rVV10": {"on_each_member's_sign": {"agree": 3, "disagree": 0}, "on_each_pair's_order": {"agree": 0, "disagree": 0, "too_close_to_tell": 3}, "mean_difference": -0.0667, "mean_absolute_difference_as_percent_of_the_mean_size": 27.4, "mean_absolute_difference_in_changes_between_members_as_percent_of_their_mean_size": null}}}]}